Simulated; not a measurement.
{"formula": "Ca11GaP9", "space_group": "Iba2", "property": "orbital make-up of the electronic states", "method": {"name": "r²SCAN, with Löwdin's projections of the states", "program": "our DFT code", "known_error": "In our tests on 61 crystals, our DFT code and VASP agreed within 0.05 eV on a centre and 1 point on a share nine times in ten, but another choice of orbitals often changes a share by 10 to 60% of itself, and typically moves a centre by 0.1 eV, or by 0.3 for an early metal's d and 0.7 for a metal's p."}, "notes": ["Our DFT code projects the states on free atoms' orbitals, made orthogonal by Löwdin's method, and our own script averages over energy, so counts and shares are approximate.", "A shell's centre is the mean energy of the middle 80% of its filled states, over all its element's atoms, and its marks are the means around their 10% and 90% points. Its count includes its share of the bonds, so a formally empty shell has one too.", "Energies are from the valence-band top, and states are counted down to −17 eV. A shell may have gaps between its marks, so its centre is a mean and needn't be a level. Weight in a distant band can pull a mark far out, and the centre too.", "The shares of the highest filled and the lowest empty state are means over any states that are degenerate with them. Those within 0.3 eV can differ, since a flatter band nearby can outweigh that state.", "The rest of the states lies in shells that aren't named, such as most elements' outer s, or in no orbital, as between the atoms. Most metals' empty p shells aren't projected on, so their neighbours' counts and shares take in part of that weight.", "The empty d shell of Ca is projected on for the shares, and not for the counts.", "The d shell of Ca is wide enough to take in part of the neighbours' states, so its weight in the filled states can be too high.", "The remaining notes are on the crystal's structure and ground state.", "The gap in r²SCAN is typically 20 to 30% too narrow, by our tests."], "structure": {"cell": {"a": 10.844, "b": 11.601, "c": 15.226}, "sites": [["Ca", "4a", 0, 0, 0], ["Ca", "8c", 0.0788, 0.2774, 0.0267], ["Ca", "8c", 0.0936, 0.2746, 0.3404], ["Ca", "8c", 0.1535, 0.1765, 0.6817], ["Ca", "8c", 0.1819, 0.4469, 0.5559], ["Ca", "8c", 0.185, 0.4461, 0.8138], ["Ga", "4a", 0, 0, 0.2846], ["P", "4b", 0, 0.5, 0.4331], ["P", "8c", 0.0301, 0.4073, 0.1862], ["P", "8c", 0.1288, 0.1131, 0.183], ["P", "8c", 0.1374, 0.1325, 0.8666], ["P", "8c", 0.1721, 0.1796, 0.5024]], "relaxed_in": "r²SCAN", "starting_structure": "a guess, made by putting other elements into another crystal's structure, and relaxing or resizing it with learned potentials"}, "values": {"filled_shells": {"Ga 4s": {"electrons_per_atom": 1.1, "centre_eV": -7.27, "lower_mark_eV": -10.7, "upper_mark_eV": -4.5}, "Ga 4p": {"electrons_per_atom": 2.1, "centre_eV": null, "lower_mark_eV": null, "upper_mark_eV": -1.5}, "P 3p": {"electrons_per_atom": 4.7, "centre_eV": -1.7, "lower_mark_eV": -3.5, "upper_mark_eV": -0.6}}, "shares_within_0.3_eV_of_the_valence_band_top_percent": {"P 3p": 79, "Ca 3d": 16, "Ga 4p": 1, "the rest": 4}, "shares_within_0.3_eV_of_the_conduction_band_bottom_percent": {"Ca 3d": 66, "P 3p": 11, "Ga 4p": 4, "Ga 4s": 4, "the rest": 15}, "shares_of_the_highest_filled_state_percent": {"P 3p": 86, "Ca 3d": 9, "Ga 4p": 1, "the rest": 3}, "shares_of_the_lowest_empty_state_percent": {"Ca 3d": 59, "P 3p": 14, "Ga 4s": 6, "Ga 4p": 3, "the rest": 18}}, "ground_state": {"method": "r²SCAN", "program": "our DFT code", "energy_above_hull_meV_per_atom": 0, "magnetic_order": "none"}, "notes_on_the_results": {"notes": ["Part of Ga 4p lies far down, among the s bands, which pull its lower mark down to −9.5 eV, and can pull its centre too, which comes out at −4.89 eV, so neither is given as a value."]}, "run_times": {"this_property": ["Our DFT code, r²SCAN single point with density of states, 2 runs (42 atoms, 3×3×3 k-mesh, 7×7×7 k-mesh for the density of states): 7.0 to 7.3 min each on 16 vCPUs (Intel Xeon).", "Of these, the runs added for the analysis of the shells (methods run: r²SCAN) used 1.9 vCPU-hours.", "Of these, the runs added for the analysis of the band edges (methods run: r²SCAN) used 2.0 vCPU-hours.", "A calculation may also rest on runs that weren't added for it."]}}